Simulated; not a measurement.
{"material": "C2/c LaNbO₄(010) on R-3m RbLaO₂(10-14)", "family": "junctions of semiconductors and insulators", "design": {"substrate": "RbLaO2", "film": "LaNbO4", "fit": 1}, "method": "One abrupt interface between two stoichiometric slabs in vacuum, at 0 K, with the film strained to the substrate. Indices are on the axes of each space group's standard setting. Each crystal was relaxed beforehand in r²SCAN+rVV10 in VASP. The learned potential PET-MAD ranked its faces and endings, and with D3 chose the arrangement, and but for magnetic metals and some other magnets set the film's thinning and inner displacements and each slab's far face, which DFT holds as they are. r²SCAN+rVV10 in our DFT code (PAW, 480 eV, dipole correction) relaxed up to 6 Å on each side of the interface, and the same atoms of each slab alone, for up to three pairs of endings. The values are those of the pair with the highest work of separation less the cost of its two cuts, which is the potential's less what the bare slabs gain in DFT. Band edges are those of the unstrained bulk crystals in HSE06, plus any spin–orbit shift from r²SCAN in VASP, lined up by the atoms' potentials in each slab's middle, and followed to the interface along any field there.", "check_against_measurements": {"summary": "The valence offsets were compared with published measurements on 103 pairs, whatever face was measured, and the conduction offsets on 40, many of them derived from measured gaps. They were 0.91 and 0.93 eV off (root mean square). Half of the valence offsets were within 0.38 eV, but 19 missed by over 1 eV, and the worst by 3.9 eV. Sorted afterwards, those with a face that is said to be made neutral by a partly filled plane, or with a warning of a field, did no better than predicting no change, and those with a gap of over 6 eV were about 1.2 eV off. The work and the dipole are unchecked. About a fifth of the library was added after this comparison: most of its magnets, ordered alloys and semimetals, every crystal of over 24 atoms, and those with Pr, Nd or a noble gas.", "properties": {"valence offset": {"bar": "missed, with a mean error in a change of 0.92 eV, against a bar of 0.35 and 1.76 for predicting no change", "least_change_taken_as_resolved": "0.95 eV"}, "conduction offset": {"bar": "missed, with a mean error in a change of 0.70 eV, against a bar of 0.35 and 1.42 for predicting no change", "least_change_taken_as_resolved": "0.95 eV"}}}, "known_limit": "Our DFT code often warns that a k-mesh, which is shifted off Γ, lacks the crystal's symmetry. For 107 bulk crystals with that warning, the HSE06 gaps were within 0.1 eV of VASP's. Its effect on the slabs is untested.", "warnings": ["Nothing tests how far the two crystals would react in time, or whether this interface could be grown. Other faces, endings or oxygen contents can give very different values."], "substrate": {"formula": "RbLaO2", "space_group": "R-3m", "lattice_lengths_A": [3.722, 3.722, 19.47], "face": "(10-14)", "cells_in_the_ending": 1, "outer_planes_before_relaxing": "RbLaO, O at 0.5 Å, RbLaO at 2.8 Å", "on_the_relaxed_bare_face": "each element's outermost atom lies at a depth of 0.0 Å for Rb, 0.1 Å for O and 0.3 Å for La", "hse06_gap_eV": 4.75, "r2scan_rvv10_gap_without_spin_orbit_coupling_eV": 3.78, "spin_orbit_coupling_included": true, "bare_ionisation_energy_eV": 4.5, "bare_electron_affinity_eV": -0.25}, "film": {"formula": "LaNbO4", "space_group": "C2/c", "lattice_lengths_A": [7.321, 11.467, 5.193], "face": "(010)", "cells_in_the_ending": 1, "outer_planes_before_relaxing": "O₂, La at 0.9 Å, Nb at 1.2 Å, O₂ at 2.0 Å", "on_the_relaxed_bare_face": "each element's outermost atom lies at a depth of 0.0 Å for O, 0.9 Å for La and 1.1 Å for Nb", "note": "The lattice lengths are the unstrained crystal's, and the bare levels the strained film's.", "hse06_gap_eV": 5.26, "r2scan_rvv10_gap_without_spin_orbit_coupling_eV": 4.21, "spin_orbit_coupling_included": true, "bare_ionisation_energy_eV": 7.9, "bare_electron_affinity_eV": 2.63}, "fit": "2 cells of LaNbO₄(010) on 2 of RbLaO₂(10-14), with [100] along [1-210], in 58.0 Å² and 152 atoms; the film is strained by +4.1% and −3.3% in the plane and +0.5% along its normal", "values": {"valence_offset_eV": -1.23, "conduction_offset_eV": -0.71, "work_of_separation_J_per_m2": 0.97, "shortest_distance_across_A": 2.37, "interface_dipole_eV": 2.17, "alignment": "staggered (type II), with the lower conduction edge in LaNbO₄ and the higher valence edge in RbLaO₂"}, "standard_errors": {}, "definitions": {"valence_offset_eV": "The film's valence edge less the substrate's.", "conduction_offset_eV": "The film's conduction edge less the substrate's.", "work_of_separation_J_per_m2": "The energy to part the interface into two relaxed slabs, with the film still strained.", "shortest_distance_across_A": "The shortest distance between an atom of the substrate and one of the film.", "interface_dipole_eV": "How far joining raises the film's levels against the substrate's, from where a common vacuum level puts them."}, "search": ["the learned potential PET-MAD, with D3's dispersion, relaxed 32 placings, and has a work of separation of 0.98 J/m² for this one", "RbLaO₂ ends, before relaxing and in one cell of its face, in RbLaO, O at 0.5 Å, RbLaO at 2.8 Å", "LaNbO₄ ends, before relaxing and in one cell of its face, in O₂, La at 0.9 Å, Nb at 1.2 Å, O₂ at 2.0 Å"], "other_endings": [], "bonding": "shortest distance across 2.37 Å (La–O, the film's atom first); contacts within 1.17 times their covalent radii and 0.7 Å of both atoms' shortest: La–O 3.5 per nm² at 2.37–2.42 Å, O–La 6.9 per nm² at 2.64–3.05 Å, O–Rb 6.9 per nm² at 2.80–3.22 Å", "structure": {"cell_A": [[7.445, 0.0, 0.0], [0.0, 7.784, 0.0], [0.0, 0.0, 53.76]], "symbols": "O Rb La O O Rb La O O Rb La O O Rb La O O Rb La O O Rb La O O Rb La O O Rb La O O Rb La O O Rb La O O Rb La O O Rb La O O Rb La O O Rb La O O O La Nb O O O O Nb La O O O O La Nb O O O O Nb La O O O O La Nb O O O O Nb La O O O O La Nb O O O O Nb La O O O O La Nb O O O O Nb La O O O O La Nb O O O O Nb La O O O O La Nb O O O O Nb La O O O O La Nb O O O O Nb La O O", "substrate_atoms": 56, "positions_from_the_learned_potential_A": [[1.86, 7.28, 6.89], [3.73, 4.9, 6.69], [3.72, 0.94, 7.01], [1.86, 2.61, 7.19], [3.72, 1.22, 9.33], [1.86, 6.66, 9.63], [1.86, 2.84, 9.56], [0.0, 4.4, 9.84], [1.86, 2.97, 12.05], [3.72, 0.66, 12.29], [3.72, 4.56, 12.29], [1.86, 6.14, 12.53], [3.72, 4.75, 14.74], [1.86, 2.44, 14.98], [1.86, 6.34, 14.98], [0.0, 0.14, 15.22], [1.86, 6.53, 17.43], [3.72, 4.22, 17.66], [3.72, 0.33, 17.66], [1.86, 1.92, 17.9], [3.68, 0.49, 20.1], [1.87, 5.94, 20.24], [1.87, 2.09, 20.31], [0.05, 3.61, 20.62], [1.89, 2.25, 23.52], [0.04, 7.76, 23.13], [0.02, 3.85, 23.09], [1.83, 5.19, 22.71], [5.58, 7.28, 6.89], [0.0, 4.9, 6.69], [7.44, 0.94, 7.01], [5.58, 2.61, 7.19], [0.0, 1.22, 9.33], [5.59, 6.66, 9.63], [5.58, 2.84, 9.56], [3.72, 4.4, 9.84], [5.58, 2.97, 12.05], [7.44, 0.66, 12.29], [7.44, 4.56, 12.29], [5.58, 6.14, 12.53], [7.44, 4.75, 14.74], [5.58, 2.44, 14.98], [5.58, 6.34, 14.98], [3.72, 0.14, 15.22], [5.58, 6.53, 17.43], [7.44, 4.22, 17.66], [7.44, 0.33, 17.66], [5.58, 1.92, 17.9], [0.05, 0.49, 20.09], [5.59, 6.01, 20.45], [5.58, 2.11, 20.36], [3.67, 3.63, 20.58], [5.57, 2.37, 22.59], [3.77, 0.04, 23.2], [3.69, 3.92, 23.1], [5.62, 5.38, 23.62], [6.08, 3.97, 47.07], [5.3, 7.7, 47.07], [0.11, 7.77, 46.18], [3.83, 7.77, 46.0], [7.41, 2.15, 45.16], [3.97, 1.72, 45.15], [5.91, 7.52, 44.34], [1.75, 0.25, 44.34], [1.98, 1.93, 43.5], [5.7, 1.94, 43.29], [7.15, 5.48, 42.39], [0.53, 2.27, 42.39], [6.11, 0.32, 41.39], [1.57, 7.43, 41.39], [3.84, 7.77, 40.48], [0.12, 7.77, 40.28], [7.34, 6.11, 39.4], [0.34, 1.65, 39.4], [5.92, 3.59, 38.62], [5.48, 0.27, 38.62], [5.7, 1.93, 37.73], [1.98, 1.93, 37.54], [7.15, 1.6, 36.63], [4.25, 2.27, 36.63], [6.11, 4.21, 35.62], [5.29, 7.43, 35.62], [0.12, 7.77, 34.71], [3.84, 7.77, 34.52], [7.34, 2.22, 33.63], [4.06, 1.65, 33.63], [5.92, 7.48, 32.86], [1.76, 0.27, 32.86], [1.98, 1.93, 31.97], [5.7, 1.93, 31.77], [7.15, 5.49, 30.86], [0.53, 2.27, 30.86], [6.1, 0.34, 29.79], [1.59, 7.46, 29.88], [3.83, 0.01, 28.95], [0.16, 0.02, 28.76], [7.3, 6.15, 27.92], [0.12, 1.69, 27.83], [5.74, 3.76, 27.3], [5.29, 0.26, 26.81], [5.59, 2.09, 26.35], [1.88, 2.0, 25.97], [7.01, 2.2, 25.2], [4.18, 2.51, 25.26], [2.36, 0.07, 47.07], [1.58, 3.81, 47.07], [3.83, 3.88, 46.18], [0.11, 3.88, 46.0], [3.69, 6.04, 45.16], [0.25, 5.61, 45.15], [2.19, 3.62, 44.34], [5.47, 4.14, 44.34], [5.7, 5.83, 43.5], [1.98, 5.83, 43.29], [3.43, 1.59, 42.39], [4.25, 6.17, 42.39], [2.39, 4.21, 41.39], [5.29, 3.54, 41.39], [0.12, 3.88, 40.48], [3.84, 3.88, 40.28], [3.62, 2.22, 39.4], [4.06, 5.54, 39.4], [2.2, 7.48, 38.62], [1.76, 4.16, 38.62], [1.98, 5.82, 37.73], [5.7, 5.82, 37.54], [3.43, 5.49, 36.63], [0.53, 6.16, 36.63], [2.39, 0.32, 35.62], [1.57, 3.54, 35.62], [3.84, 3.88, 34.71], [0.12, 3.88, 34.52], [3.62, 6.11, 33.63], [0.34, 5.54, 33.63], [2.2, 3.59, 32.86], [5.48, 4.16, 32.86], [5.7, 5.82, 31.97], [1.98, 5.82, 31.77], [3.43, 1.6, 30.86], [4.25, 6.16, 30.86], [2.37, 4.22, 29.85], [5.27, 3.58, 29.93], [0.09, 3.89, 29.0], [3.86, 3.9, 28.79], [3.62, 2.23, 27.92], [3.86, 5.6, 27.88], [2.02, 7.63, 27.16], [1.66, 4.1, 27.06], [1.89, 5.87, 26.38], [5.6, 5.8, 25.97], [3.28, 5.77, 25.2], [0.47, 6.02, 25.25]], "relaxed_positions_A": [[1.86, 7.28, 6.89], [3.73, 4.9, 6.69], [3.72, 0.94, 7.01], [1.86, 2.61, 7.19], [3.72, 1.22, 9.33], [1.86, 6.66, 9.63], [1.86, 2.84, 9.56], [0.0, 4.4, 9.84], [1.86, 2.97, 12.05], [3.72, 0.66, 12.29], [3.72, 4.56, 12.29], [1.86, 6.14, 12.53], [3.72, 4.75, 14.74], [1.86, 2.44, 14.98], [1.86, 6.34, 14.98], [0.0, 0.14, 15.22], [1.86, 6.53, 17.43], [3.72, 4.22, 17.66], [3.72, 0.33, 17.66], [1.86, 1.92, 17.9], [3.68, 0.51, 20.12], [1.86, 5.94, 20.24], [1.87, 2.1, 20.3], [0.03, 3.64, 20.63], [1.89, 2.28, 23.57], [0.04, 7.79, 23.13], [0.02, 3.88, 23.1], [1.84, 5.2, 22.72], [5.58, 7.28, 6.89], [0.0, 4.9, 6.69], [7.44, 0.94, 7.01], [5.58, 2.61, 7.19], [0.0, 1.22, 9.33], [5.59, 6.66, 9.63], [5.58, 2.84, 9.56], [3.72, 4.4, 9.84], [5.58, 2.97, 12.05], [7.44, 0.66, 12.29], [7.44, 4.56, 12.29], [5.58, 6.14, 12.53], [7.44, 4.75, 14.74], [5.58, 2.44, 14.98], [5.58, 6.34, 14.98], [3.72, 0.14, 15.22], [5.58, 6.53, 17.43], [7.44, 4.22, 17.66], [7.44, 0.33, 17.66], [5.58, 1.92, 17.9], [0.05, 0.51, 20.11], [5.59, 6.02, 20.44], [5.58, 2.12, 20.37], [3.69, 3.65, 20.61], [5.57, 2.38, 22.62], [3.76, 0.05, 23.2], [3.7, 3.93, 23.11], [5.61, 5.41, 23.63], [6.08, 3.99, 47.1], [5.3, 7.72, 47.1], [0.1, 7.79, 46.22], [3.82, 7.8, 46.03], [7.41, 2.17, 45.19], [3.97, 1.74, 45.19], [5.91, 7.54, 44.38], [1.75, 0.27, 44.37], [1.97, 1.96, 43.53], [5.7, 1.96, 43.33], [7.14, 5.51, 42.42], [0.52, 2.3, 42.42], [6.1, 0.35, 41.42], [1.56, 7.46, 41.42], [3.83, 7.79, 40.51], [0.11, 7.79, 40.32], [7.33, 6.13, 39.43], [0.33, 1.67, 39.43], [5.91, 3.62, 38.65], [5.47, 0.29, 38.65], [5.7, 1.96, 37.76], [1.97, 1.96, 37.57], [7.15, 1.62, 36.66], [4.25, 2.29, 36.66], [6.1, 4.24, 35.66], [5.28, 7.46, 35.65], [0.11, 7.79, 34.75], [3.83, 7.79, 34.55], [7.33, 2.24, 33.66], [4.06, 1.67, 33.66], [5.91, 7.51, 32.89], [1.75, 0.29, 32.89], [1.98, 1.96, 32.0], [5.7, 1.96, 31.8], [7.15, 5.51, 30.89], [0.52, 2.29, 30.9], [6.09, 0.34, 29.84], [1.58, 7.51, 29.92], [3.82, 0.02, 28.96], [0.14, 0.03, 28.79], [7.33, 6.16, 27.94], [0.11, 1.7, 27.86], [5.73, 3.79, 27.32], [5.32, 0.26, 26.86], [5.59, 2.1, 26.39], [1.88, 2.02, 25.98], [7.0, 2.23, 25.22], [4.2, 2.48, 25.26], [2.35, 0.1, 47.1], [1.57, 3.83, 47.1], [3.82, 3.9, 46.22], [0.1, 3.9, 46.03], [3.69, 6.06, 45.19], [0.25, 5.64, 45.19], [2.19, 3.65, 44.38], [5.47, 4.16, 44.37], [5.7, 5.85, 43.53], [1.97, 5.85, 43.33], [3.42, 1.61, 42.42], [4.25, 6.19, 42.42], [2.38, 4.24, 41.42], [5.28, 3.56, 41.42], [0.11, 3.9, 40.51], [3.83, 3.9, 40.32], [3.61, 2.24, 39.43], [4.06, 5.56, 39.43], [2.19, 7.51, 38.65], [1.75, 4.19, 38.65], [1.98, 5.85, 37.76], [5.7, 5.85, 37.57], [3.42, 5.51, 36.66], [0.52, 6.18, 36.66], [2.38, 0.35, 35.66], [1.56, 3.56, 35.65], [3.83, 3.9, 34.75], [0.11, 3.9, 34.55], [3.61, 6.13, 33.66], [0.33, 5.56, 33.66], [2.19, 3.62, 32.89], [5.47, 4.19, 32.89], [5.7, 5.85, 32.0], [1.97, 5.85, 31.8], [3.42, 1.62, 30.89], [4.25, 6.18, 30.9], [2.37, 4.22, 29.91], [5.27, 3.62, 29.98], [0.09, 3.91, 29.01], [3.85, 3.92, 28.83], [3.64, 2.25, 27.95], [3.85, 5.61, 27.92], [2.02, 7.66, 27.16], [1.68, 4.1, 27.1], [1.88, 5.88, 26.4], [5.59, 5.8, 25.97], [3.27, 5.78, 25.22], [0.47, 6.0, 25.25]], "largest_force_eV_per_A": 0.015}, "run_times": ["structure search with the learned potential PET-MAD and D3 (152 atoms): 319 s on 16 vCPUs (AMD EPYC).", "r²SCAN+rVV10 potentials and edges of a bulk crystal in our DFT code, 2 runs (4 to 12 atoms): 7 to 8 s each on 16 vCPUs (AMD EPYC).", "HSE06 band edges of a bulk crystal in our DFT code, 2 runs (4 to 12 atoms): 8 to 18 s each on 16 vCPUs (AMD EPYC, Intel Xeon).", "r²SCAN+rVV10 relaxation of a slab in our DFT code, 3 runs (56 to 152 atoms): 32 to 278 s each on 16 vCPUs (AMD EPYC, Intel Xeon).", "r²SCAN+rVV10 single point of a slab in our DFT code, 3 runs (56 to 152 atoms): 41 to 198 s each on 16 vCPUs (AMD EPYC)."]}